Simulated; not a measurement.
{"material": "Fd-3m ZnCr₂O₄(100) on I-42d MgGeAs₂(001)", "family": "junctions of semiconductors and insulators", "design": {"substrate": "MgGeAs2", "film": "ZnCr2O4", "fit": 1}, "method": "One abrupt interface between two stoichiometric slabs in vacuum, at 0 K, with the film strained to the substrate. Indices are on the axes of each space group's standard setting. Each crystal was relaxed beforehand in r²SCAN+rVV10 in VASP. The learned potential PET-MAD ranked its faces and endings, and with D3 chose the arrangement, and but for magnetic metals and some other magnets set the film's thinning and inner displacements and each slab's far face, which DFT holds as they are. r²SCAN+rVV10 in our DFT code (PAW, 480 eV, dipole correction) relaxed up to 6 Å on each side of the interface, and the same atoms of each slab alone, for up to three pairs of endings. The values are those of the pair whose joined cell has the lowest energy in that DFT, once their unlike far faces are allowed for. The joined cells have the same atoms, and what one far face costs more than another is taken from single points of the same method, on slabs as wide as one repeat of the ending, which have those far faces, as the potential relaxed them, under the same top. Band edges are those of the unstrained bulk crystals in HSE06, plus any spin–orbit shift, lined up by the atoms' potentials in each slab's middle, and followed to the interface along any field there. The spin–orbit shifts of MgGeAs₂ are from r²SCAN in VASP.", "check_against_measurements": {"summary": "The valence offsets were compared with published measurements on 103 pairs, whatever face was measured, and the conduction offsets on 40, many of them derived from measured gaps. They were 0.91 and 0.93 eV off (root mean square). Half of the valence offsets were within 0.38 eV, but 19 missed by over 1 eV, and the worst by 3.9 eV. Sorted afterwards, those with a face that is said to be made neutral by a partly filled plane, or with a warning of a field, did no better than predicting no change, and those with a gap of over 6 eV were about 1.2 eV off. The work and the dipole are unchecked. About a fifth of the library was added after this comparison: most of its magnets, ordered alloys and semimetals, every crystal of over 24 atoms, and those with Pr, Nd or a noble gas.", "properties": {"valence offset": {"bar": "missed, with a mean error in a change of 0.92 eV, against a bar of 0.35 and 1.76 for predicting no change", "least_change_taken_as_resolved": "0.95 eV"}, "conduction offset": {"bar": "missed, with a mean error in a change of 0.70 eV, against a bar of 0.35 and 1.42 for predicting no change", "least_change_taken_as_resolved": "0.95 eV"}}}, "known_limit": "Our DFT code often warns that a k-mesh, which is shifted off Γ, lacks the crystal's symmetry. For 107 bulk crystals with that warning, the HSE06 gaps were within 0.1 eV of VASP's. Its effect on the slabs is untested.", "warnings": ["HSE06 can miss a magnet's gap by over 1 eV. It makes those of iron(III)'s and chromium(III)'s oxides too wide, and those of manganese(II)'s compounds too narrow.", "Nothing tests how far the two crystals would react in time, or whether this interface could be grown. Other faces, endings or oxygen contents can give very different values."], "caution": "Some of these results are doubtful; see the notes after them.", "substrate": {"formula": "MgGeAs2", "space_group": "I-42d", "lattice_lengths_A": [5.944, 5.944, 11.071], "face": "(001)", "cells_in_the_ending": 1, "outer_planes_before_relaxing": "As, MgGe at 1.4 Å, As₂ at 2.8 Å (the cut goes through a plane of As₂, and leaves it partly filled, with As)", "on_the_relaxed_bare_face": "each element's outermost atom lies at a depth of 0.0 Å for As, 1.2 Å for Mg and 1.6 Å for Ge", "hse06_gap_eV": 1.51, "r2scan_rvv10_gap_without_spin_orbit_coupling_eV": 1.25, "spin_orbit_coupling_included": true, "bare_ionisation_energy_eV": null, "bare_electron_affinity_eV": null}, "film": {"formula": "ZnCr2O4", "space_group": "Fd-3m", "lattice_lengths_A": [8.343, 8.343, 8.243], "face": "(100)", "cells_in_the_ending": 1, "outer_planes_before_relaxing": "CrO₂, Zn at 1.1 Å, Cr₂O₄ at 2.2 Å (the cut goes through a plane of Cr₂O₄, and leaves it partly filled, with CrO₂)", "on_the_relaxed_bare_face": "each element's outermost atom lies at a depth of 0.0 Å for O, 0.4 Å for Cr and 1.3 Å for Zn", "space_group_note": "The group is that without the spins. The cell was relaxed in a magnetic order of lower symmetry.", "note": "The lattice lengths are the unstrained crystal's, and the bare levels the strained film's.", "hse06_gap_eV": 4.26, "r2scan_rvv10_gap_without_spin_orbit_coupling_eV": 2.34, "spin_orbit_coupling_included": false, "bare_ionisation_energy_eV": 7.6, "bare_electron_affinity_eV": 3.35}, "fit": "1 cell of ZnCr₂O₄(100) on 1 of MgGeAs₂(001), with [01-1] along [100], in 35.3 Å² and 95 atoms; the film is strained by +2.0% and +0.8% in the plane and −1.8% along its normal", "values": {"valence_offset_eV": null, "conduction_offset_eV": null, "work_of_separation_J_per_m2": null, "shortest_distance_across_A": null, "interface_dipole_eV": null, "alignment": null}, "standard_errors": {}, "definitions": {"valence_offset_eV": "The film's valence edge less the substrate's.", "conduction_offset_eV": "The film's conduction edge less the substrate's.", "work_of_separation_J_per_m2": "The energy to part the interface into two relaxed slabs, with the film still strained.", "shortest_distance_across_A": "The shortest distance between an atom of the substrate and one of the film.", "interface_dipole_eV": "How far joining raises the film's levels against the substrate's, from where a common vacuum level puts them."}, "search": ["MgGeAs₂ ends, before relaxing and in one cell of its face, in As, MgGe at 1.4 Å, As₂ at 2.8 Å (the cut goes through a plane of As₂, and leaves it partly filled, with As)", "ZnCr₂O₄ ends, before relaxing and in one cell of its face, in CrO₂, Zn at 1.1 Å, Cr₂O₄ at 2.2 Å (the cut goes through a plane of Cr₂O₄, and leaves it partly filled, with CrO₂)", "the potential has no spin, and was given Ga in place of Cr"], "other_endings": null, "bonding": null, "magnetism": ["bulk ZnCr₂O₄ is antiferromagnetic, with 2.8 µB on Cr, which came lowest from 2 collinear starts in VASP's r²SCAN before it was relaxed, by 16 meV for each magnetic atom; longer and non-collinear orders weren't tried, and the real crystal's may differ", "in our DFT code's spheres, which differ from VASP's, its magnetic atoms nearest the interface have 2.3 µB on Cr, against 2.0 µB on Cr at the bare face; inside the slab they have 2.4 µB on Cr", "ZnCr₂O₄'s cells are counted as magnetic ones, and its slab's moments needn't cancel", "ZnCr₂O₄'s edges leave out spin–orbit coupling", "with spins started as in the bulk, the joined cell has 0.0 µB, and its parts 0.0"], "moments_of_the_structures_atoms_bohr_magnetons": [0.0, -0.0, -0.0, 0.0, 0.0, 0.0, -0.0, 0.0, 0.0, 0.0, -0.0, 0.0, 0.0, 0.0, 0.0, 0.0, 0.0, 0.0, 0.0, 0.0, 0.0, 0.0, 0.0, 0.0, 0.0, 0.0, 0.0, 0.0, 0.0, -0.0, -0.01, 0.08, -0.09, 2.06, -0.09, 0.0, 0.02, 0.01, 2.3, -2.3, 0.0, 0.02, 0.0, 0.01, 0.01, 2.38, -2.37, -0.01, 0.01, 0.0, -0.01, 0.01, 2.39, -2.39, -0.02, 0.02, 0.0, -0.0, 0.0, 2.4, -2.4, -0.0, 0.0, 0.0, -0.02, 0.02, 2.39, -2.39, -0.01, 0.02, -0.0, -0.0, 0.0, 2.4, -2.4, -0.01, 0.01, -0.0, -0.01, 0.01, 2.38, -2.39, 0.0, 0.0, -0.0, -0.01, -0.0, 2.32, -2.32, -0.02, -0.02, -0.0, 0.0, -2.26, -0.01], "structure": {"cell_A": [[5.944, 0.0, 0.0], [0.0, 5.944, 0.0], [0.0, 0.0, 56.0]], "symbols": "As Mg Ge As As Mg Ge As As Mg Ge As As Mg Ge As As Mg Ge As As Mg Ge As As Mg Ge As As Mg Ge As O Cr O Zn O O Cr Cr O O Zn O O Cr Cr O O Zn O O Cr Cr O O Zn O O Cr Cr O O Zn O O Cr Cr O O Zn O O Cr Cr O O Zn O O Cr Cr O O Zn O O Cr Cr O O Zn O Cr O", "substrate_atoms": 32, "positions_from_the_learned_potential_A": [[3.68, 4.07, 7.24], [5.73, 3.31, 8.58], [3.32, 5.51, 8.95], [1.44, 4.6, 10.13], [4.55, 1.36, 10.02], [2.98, 2.93, 11.46], [0.0, 0.03, 11.54], [1.34, 1.49, 12.89], [4.61, 4.46, 12.89], [2.97, 0.0, 14.28], [0.0, 2.97, 14.28], [4.46, 1.63, 15.66], [1.49, 4.31, 15.66], [0.0, 0.0, 17.04], [2.97, 2.97, 17.04], [4.31, 4.46, 18.43], [1.63, 1.49, 18.43], [0.0, 2.97, 19.81], [2.97, 0.0, 19.81], [1.49, 4.61, 21.19], [4.46, 1.34, 21.19], [2.97, 2.97, 22.58], [0.0, 0.0, 22.58], [1.37, 1.49, 23.92], [4.61, 4.44, 23.97], [2.91, 5.92, 25.36], [0.05, 2.96, 25.32], [4.54, 1.56, 26.63], [1.37, 4.37, 26.8], [5.54, 5.66, 28.42], [3.09, 2.98, 27.87], [1.66, 1.36, 29.04], [0.24, 1.75, 48.76], [4.8, 0.84, 48.29], [3.4, 5.74, 48.39], [1.34, 2.1, 47.3], [4.81, 3.87, 46.45], [4.91, 0.57, 46.36], [0.27, 5.09, 46.16], [3.31, 5.11, 46.59], [1.76, 0.47, 46.26], [1.79, 3.77, 46.39], [4.85, 2.27, 45.33], [3.19, 5.11, 44.46], [0.55, 5.08, 44.28], [1.92, 3.63, 44.32], [1.9, 0.65, 44.31], [0.56, 2.17, 44.25], [3.22, 2.15, 44.25], [4.78, 5.12, 43.29], [1.86, 0.82, 42.34], [1.92, 3.48, 42.34], [3.37, 2.15, 42.27], [0.4, 2.15, 42.27], [4.89, 3.48, 42.2], [4.83, 0.82, 42.2], [1.89, 5.12, 41.25], [0.25, 2.12, 40.29], [3.52, 2.17, 40.29], [4.86, 0.66, 40.22], [4.86, 3.63, 40.22], [3.52, 5.15, 40.15], [0.25, 5.09, 40.15], [1.89, 2.15, 39.19], [4.83, 3.79, 38.25], [4.89, 0.5, 38.25], [0.4, 5.12, 38.17], [3.37, 5.12, 38.17], [1.92, 0.5, 38.1], [1.86, 3.79, 38.1], [4.86, 2.15, 37.15], [3.23, 5.09, 36.2], [0.55, 5.15, 36.19], [1.89, 3.63, 36.13], [1.89, 0.66, 36.13], [0.55, 2.18, 36.06], [3.23, 2.12, 36.06], [4.86, 5.18, 35.13], [1.88, 0.81, 34.12], [1.89, 3.47, 34.15], [3.38, 2.12, 34.1], [0.38, 2.16, 34.12], [4.82, 3.51, 34.08], [4.86, 0.82, 33.93], [1.82, 5.1, 33.05], [0.25, 2.28, 32.14], [3.59, 2.23, 32.1], [5.03, 0.73, 31.88], [4.82, 3.77, 32.19], [3.36, 5.03, 31.74], [0.17, 5.11, 32.0], [1.92, 2.25, 31.18], [4.84, 0.59, 30.03], [3.22, 5.66, 29.92], [3.97, 4.3, 28.8]], "relaxed_positions_A": [[3.68, 4.07, 7.24], [5.73, 3.31, 8.58], [3.32, 5.51, 8.95], [1.44, 4.6, 10.13], [4.55, 1.36, 10.02], [2.98, 2.93, 11.46], [0.0, 0.03, 11.54], [1.34, 1.49, 12.89], [4.61, 4.46, 12.89], [2.97, 0.0, 14.28], [0.0, 2.97, 14.28], [4.46, 1.63, 15.66], [1.49, 4.31, 15.66], [0.0, 0.0, 17.04], [2.97, 2.97, 17.04], [4.31, 4.46, 18.43], [1.63, 1.49, 18.43], [0.0, 2.97, 19.81], [2.97, 0.0, 19.81], [1.49, 4.61, 21.19], [4.46, 1.34, 21.19], [2.97, 2.97, 22.58], [0.0, 0.0, 22.58], [1.35, 1.51, 23.91], [4.57, 4.47, 23.96], [2.9, 5.96, 25.34], [0.01, 2.99, 25.28], [4.5, 1.62, 26.62], [1.3, 4.43, 26.75], [5.49, 5.79, 28.39], [3.0, 3.05, 27.78], [1.83, 1.29, 29.04], [0.28, 1.71, 48.87], [4.83, 0.8, 48.4], [3.44, 5.7, 48.5], [1.38, 2.06, 47.41], [4.85, 3.83, 46.56], [4.95, 0.53, 46.48], [0.3, 5.05, 46.27], [3.35, 5.07, 46.7], [1.79, 0.43, 46.37], [1.83, 3.73, 46.5], [4.88, 2.23, 45.44], [3.23, 5.07, 44.57], [0.58, 5.04, 44.39], [1.95, 3.59, 44.43], [1.93, 0.61, 44.43], [0.6, 2.13, 44.36], [3.25, 2.1, 44.36], [4.82, 5.08, 43.4], [1.89, 0.77, 42.45], [1.95, 3.44, 42.45], [3.41, 2.11, 42.38], [0.44, 2.11, 42.38], [4.92, 3.44, 42.31], [4.86, 0.77, 42.31], [1.92, 5.08, 41.36], [0.29, 2.08, 40.4], [3.56, 2.13, 40.4], [4.89, 0.62, 40.33], [4.89, 3.59, 40.33], [3.56, 5.11, 40.26], [0.29, 5.05, 40.26], [1.92, 2.1, 39.3], [4.86, 3.75, 38.36], [4.92, 0.46, 38.36], [0.44, 5.08, 38.29], [3.41, 5.08, 38.28], [1.95, 0.46, 38.21], [1.89, 3.75, 38.21], [4.9, 2.11, 37.27], [3.26, 5.05, 36.31], [0.59, 5.11, 36.31], [1.92, 3.59, 36.24], [1.92, 0.62, 36.24], [0.58, 2.13, 36.17], [3.26, 2.08, 36.17], [4.89, 5.12, 35.21], [1.91, 0.78, 34.26], [1.93, 3.44, 34.26], [3.41, 2.1, 34.18], [0.43, 2.11, 34.2], [4.88, 3.46, 34.13], [4.89, 0.78, 34.1], [1.87, 5.07, 33.16], [0.26, 2.16, 32.23], [3.56, 2.15, 32.22], [4.93, 0.6, 32.06], [4.9, 3.67, 32.24], [3.5, 5.1, 32.03], [0.25, 5.05, 32.12], [1.91, 2.09, 31.22], [4.82, 0.43, 30.15], [3.25, 5.46, 30.06], [3.92, 4.4, 28.64]], "largest_force_eV_per_A": 0.072}, "notes_on_the_results": {"warnings": ["MgGeAs₂'s bare levels, and so the dipole, are those of its partly filled plane, and may be far from a real surface's. So may the line-up, where the crystals hardly bond.", "Alone, the slab of ZnCr₂O₄ has states deep in its gap, as a face that isn't fully reconstructed does. Its bare levels, the dipole and the work may therefore be far from a real surface's, and so may the line-up where the crystals hardly bond.", "The joined cell has rearranged, moving an atom of O in ZnCr₂O₄ by 2.5 Å, and another search could end elsewhere.", "The crystals have begun to react or mix, and the values include that. These atoms have lost at least half of their shortest bonds to their own crystal, and are bonded to the other: 1 O of ZnCr₂O₄ (from Zn to Ge).", "The comparison with measurements ranked the pairs of endings by their works of separation less the learned potential's costs of cutting their faces, and wasn't repeated with this ranking."], "why_null": "Values of bare_ionisation_energy_eV, bare_electron_affinity_eV, work_of_separation_J_per_m2, interface_dipole_eV, other_endings, valence_offset_eV, conduction_offset_eV, shortest_distance_across_A, alignment and bonding that aren't known to be sound are left out."}, "run_times": ["structure search with the learned potential PET-MAD and D3 (95 atoms): 436 s on 16 vCPUs (AMD EPYC).", "r²SCAN+rVV10 potentials and edges of a bulk crystal in our DFT code, 2 runs (8 to 14 atoms): 6 to 23 s each on 16 vCPUs (AMD EPYC).", "HSE06 band edges of a bulk crystal in our DFT code, 2 runs (8 to 14 atoms): 21 to 87 s each on 16 vCPUs (AMD EPYC).", "r²SCAN+rVV10 relaxation of a slab in our DFT code, 6 runs (32 to 95 atoms): 52 to 3,644 s each on 16 vCPUs (AMD EPYC).", "r²SCAN+rVV10 single point of a slab in our DFT code, 5 runs (32 to 95 atoms): 24 to 392 s each on 16 vCPUs (AMD EPYC, Intel Xeon).", "r²SCAN+rVV10 single points of two or three slabs that differ in their far faces, for the ranking, in our DFT code (63 atoms): 491 s on 16 vCPUs (Intel Xeon).", "HSE06 band edges of MgGeAs₂, at listed points and over the zone, in our DFT code (8 atoms): 18 s on 16 vCPUs (AMD EPYC).", "HSE06 band edges of ZnCr₂O₄, at listed points and over the zone, in our DFT code (14 atoms): 43 s on 16 vCPUs (AMD EPYC)."]}